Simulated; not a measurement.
{"formula": "PuOsH5", "space_group": "Cmcm", "property": "effective masses", "method": {"name": "r²SCAN without spin–orbit coupling or phonons, as the bare bands' conductivity masses, averaged over each edge's carriers at 300 K", "program": "The DFT code and BoltzTraP2 26.3.1"}, "notes": ["A carrier's mass is the harmonic mean over directions.", "The distance to the next band is the least at one k-point, among the states within 0.1 eV of the edge.", "The moments are held in their order, which a real crystal may have lost at 300 K. Another order, even of nearly the same energy, can halve or double a heavy mass.", "Values are capped at 50 mₑ. A heavier mass is only rough, and the interpolation's noise can make it far too light.", "In reality an actinide's 5f bands are much changed by spin–orbit coupling and by correlation, which are left out, so the figures for any edge that is made of them are only a rough guide.", "The remaining notes are on the crystal's structure and ground state.", "A partly filled 5f shell has several states in r²SCAN, and a calculation can end in one that is up to 0.1 eV per atom above the lowest, with another gap and another ranking of the magnetic orders.", "r²SCAN puts the filled 5f levels of plutonium too high and the empty ones too low, so the real gap may be much wider than r²SCAN's.", "With spin–orbit coupling a gap in r²SCAN is usually too narrow, so it needn't be nearer the real one than the gap without.", "r²SCAN can choose the wrong magnetic order, or give one to a crystal that really has none."], "caution": "Some of these results are doubtful; see the notes after them.", "structure": {"cell": {"a": 4.897, "b": 8.373, "c": 6.261}, "sites": [["Pu", "4c", 0, 0.343, 0.25], ["Os", "4a", 0, 0, 0], ["H", "4c", 0, 0.8938, 0.25], ["H", "16h", 0.2429, 0.374, 0.5684]], "relaxed_in": "r²SCAN", "starting_structure": "a guess, made by putting other elements into another crystal's structure, and relaxing or resizing it with learned potentials"}, "values": {"electron_mass_mₑ": 4.5, "electron_masses_by_direction_mₑ": {"along a": 2.2, "along c": 7.8, "along b": 11}, "electron_density_of_states_mass_mₑ": 4.8, "effective_density_of_conduction_states_at_300_K_per_cm3": 2.6e+20, "distance_to_the_next_conduction_band_of_its_spin_eV": 0.07, "hole_mass_mₑ": 13, "hole_masses_by_direction_mₑ": {"along a": 5.5, "along c": 29, "along b": "over 50"}, "hole_density_of_states_mass_mₑ": 18, "effective_density_of_valence_states_at_300_K_per_cm3": 1.9e+21, "distance_to_the_next_valence_band_of_its_spin_eV": 0.0}, "ground_state": {"method": "r²SCAN", "program": "dft", "energy_above_hull_meV_per_atom": 0, "magnetic_order": "antiferromagnetic"}, "notes_on_the_results": {"notes": ["Spin–orbit coupling, which is left out, takes much of r²SCAN's gap, so the real masses may be far from these, and even several times lighter.", "Holes: 5.50 mₑ along a, 28.6 along c and 51 along b, with a harmonic mean of 12.7. Their density-of-states mass, with all bands and valleys, is 18.0 mₑ. At the edge's own wavevector, the next band of its spin lies 0.09 eV lower. Among the states within 0.1 eV of the edge, that vertical distance falls to zero.", "The gap of these bands, 0.54 eV, is well under HSE06's, 2.31, so their edges may be other states than the real ones, or have other shapes.", "The magnetic cell is twice as large as the crystal's primitive cell. That folds the bands, so the next band can be the same one, brought from another wavevector.", "The remaining notes are on the crystal's structure and ground state.", "The ground state's moments on plutonium are the spins alone, without the orbital moments that spin–orbit coupling brings. The real moments on plutonium, and their order, may be quite different, or they may vanish."], "on_the_method": {"known_error": "We have no test on magnets or on bands as narrow as its electrons' and holes', whose masses depend strongly on the functional, and whose real carriers often hop as small polarons."}}, "run_times": {"this_property": ["r²SCAN single point with band energies, 7 runs (28 atoms, 160 k-points, spin-polarised): from 25 s (bands at 1 k-point) to 1.7 min (bands at 320 k-points) on 16 vCPUs (Intel Xeon), summing to 7.3 min.", "BoltzTraP2, band interpolation and Boltzmann transport (28 atoms, 20 bands, 403 irreducible k-points): 25 s on 4 vCPUs (AMD EPYC).", "Together these used 2.0 vCPU-hours."]}}